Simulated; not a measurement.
{"property": "binding of a point defect to a dislocation", "host": "Al", "host_structure": "fcc", "dislocation": "1/2⟨110⟩ 60° dislocation", "burgers_vector": "1/2⟨110⟩, 2.84 Å long", "line": "⟨110⟩", "glide_plane": "{111}", "defect": "Pd in place of Al", "series": ["Substitutes for Al, and its vacancy, at the 1/2⟨110⟩ 60° dislocation in Al, by defect", "Pd in place of Al at the dislocations of Al, by dislocation", "Substitutional Pd at the 1/2⟨110⟩ 60° dislocation in fcc elements, by host"], "definition": "The defect's energy in the perfect crystal less that at its best place found at the core, each over the same cell without it, so that a positive value means attraction. The defect is defined by the atoms added and removed, and may take any shape.", "cell": "A periodic cell of 630 atoms, 8.5 Å long along the line, has two straight dislocations of opposite sign. Each lies 24 Å from the nearest other, and the cell was strained to cancel its mean normal stresses across the line, which leaves shear stresses of up to 0.4 GPa. Like dislocations repeat every 43 Å on a glide plane, which makes a split or spread core narrower than a lone one. One dislocation takes the defect.", "method": "Plane-wave PAW DFT in our DFT code, at 0 K, with no vibrations or spin–orbit coupling. Every run has a cutoff of 330 eV (the middle of its fade, and below the program's default for many elements) and Gaussian smearing of 0.25 eV. PBEsol relaxed the structures, at its own lattice. The values in r²SCAN and RPBE are single points on those, scaled to each one's own volume. Each supercell's energy follows our DFT code's search for lower electronic states, magnetic ones included. The reference is a perfect supercell of 243 atoms with the same length along the line. Forces are under 0.02 eV/Å, with the atoms over 11 Å across the line from the defect held, on a 1×1×2 k-mesh that is shifted by a quarter step. Half-shifted meshes of 2×2×7 and 3×3×7 in the two cells, run from the same moments with no new search, change PBEsol's binding by +0.08 eV, which is added to each method's value. They also decide between places within 0.08 eV.", "search": "At the core the learned potential PET-MAD made 39 relaxations, from unlike sites and from random leaps. DFT relaxed 5 structures: the lowest of those and some sites picked for their strain or bonding. The perfect crystal was searched likewise, with 1 in DFT.", "known_errors": "This kind of calculation narrowly missed its check against measurements. r²SCAN gave 9 of 13 bindings within a factor of 1.5 (median error 18%), while H in Al, N in Fe, O in Ta and Ag in Al were 36 to 70% too weak. Differences between like cases had 13 of 16 signs right, but a median error of 53%, where 50% was allowed. That covers only the hosts Al, Fe, Ni, Cu, Ag, Ta and W. In a test with embedded-atom potentials, this cell bound a vacancy 15% more strongly in Al and 26% more strongly in Cu than a cell over twice as wide. In 5 DFT repeats, a line at least half as long again changed the binding by 0.015 eV (3%) on average. In 11 random cases, a search twice as wide and from another seed changed none by over 0.03 eV (3%). On nine bindings in Al, Cu, Mo and W, eight of them in smaller cells, r²SCAN in VASP differed by 0.012 eV (2%) on average, and by at most 0.035 eV (9%). On 27 in Al, Nb and Ta it differed by 0.029 eV (4%) on average, and most for Fe, whose moments differed too: by 0.12 eV (14%) in Ta, and by 0.23 eV in Nb, where our DFT code found no binding. In 58 tests of r²SCAN, PBEsol and RPBE on small cells, these settings gave forces within 0.5% of those at 600 eV with the default cores.", "binding_energy_eV": {"PBEsol": 0.19, "r²SCAN": 0.16, "RPBE": 0.16}, "agreement": "All find attraction. They span 0.03 eV, or 18% of their mean size.", "by_place": {"about": "PBEsol's binding at each unlike place that it relaxed, on the relaxations' mesh, plus the finer meshes' change of the best place's binding. So the other rows can be 0.1 eV off.", "columns": ["x from the core's middle (Å)", "y", "the clean site's volume (% over the crystal's)", "nearest atoms", "binding (eV)"], "rows": [[-2.6, -1.1, -2.3, "11 Al at 2.65–2.85 Å", 0.19], [4.4, -1.1, -0.4, "11 Al at 2.63–2.91 Å", 0.14], [-1.9, -3.5, -2.6, "12 Al at 2.71–2.96 Å", 0.03], [6.2, -12.6, -0.1, "12 Al at 2.76–2.83 Å", 0.02, "between the dislocations"], [-3.1, 1.4, 8.2, "10 Al at 2.63–2.96 Å", -0.11]]}, "structures_in_PBEsol": {"about": "Of the main states. Atoms are given in Å from the guest, with z along the line, and at the core y normal to {111}. The crystal's nearest neighbours are 2.84 Å apart. A Löwdin charge depends on its basis, and suits only a comparison of the two places.", "clean_core": {"atoms_unlike_the_crystal's_by_common_neighbour_analysis_in_2.84_ang_of_line": {"hcp": 4, "other": 4}}, "at_the_core": {"ang_from_the_core's_middle": 2.8, "side": "the extra half-plane's (compressed)", "clean_site's_Voronoi_volume_percent_over_the_crystal's": -2.3, "nearest_atoms": "11 Al at 2.65–2.85 Å", "ang_off_its_site": 0.09, "host_atoms_that_moved_over_0.3_bonds": 0, "Lowdin_charge_e": 0.5, "moment_added_to_the_cell_muB": 0.0, "atoms": ["Pd 0.00 0.00 0.00", "Al -2.27 0.24 -1.34", "Al 2.26 0.13 1.38", "Al 2.27 0.12 -1.39", "Al -2.27 0.22 1.44", "Al 0.05 2.38 -1.27", "Al -1.62 -2.17 -0.03", "Al 0.75 -2.25 1.33", "Al 0.00 0.04 -2.80", "Al 0.75 -2.27 -1.48", "Al 0.05 2.39 1.50", "Al 0.00 0.04 2.85", "Al -2.68 2.61 0.14", "Al 2.88 2.50 0.15", "Al 3.14 -2.28 -0.13", "Al -1.64 -2.21 2.82", "Al -1.64 -2.21 -2.88"]}, "in_the_perfect_crystal": {"nearest_atoms": "12 Al at 2.80 Å", "ang_off_its_site": 0.0, "host_atoms_that_moved_over_0.3_bonds": 0, "Lowdin_charge_e": 0.5, "moment_added_to_the_cell_muB": 0.0, "atoms": ["Pd 0.00 0.00 0.00", "Al -0.80 2.28 -1.40", "Al 0.80 -2.28 1.40", "Al 1.62 2.28 0.00", "Al -1.62 -2.28 0.00", "Al -2.42 0.00 1.40", "Al -0.81 2.28 1.40", "Al 2.42 0.00 -1.40", "Al 0.81 -2.28 -1.40", "Al 2.43 0.00 1.40", "Al -2.43 0.00 -1.40", "Al 0.00 0.00 2.80", "Al 0.00 0.00 -2.80", "Al 1.65 2.33 -2.85", "Al -1.65 -2.33 2.85", "Al 1.65 2.33 2.85", "Al -1.65 -2.33 -2.85", "Al -3.30 2.32 0.00", "Al 3.30 -2.32 0.00"]}}, "run_times": ["PBEsol relaxation of the host alone in the dipole's cell, with a search for lower electronic states, in our DFT code (630 atoms): 513 s on 32 vCPUs (AMD EPYC).", "a search of a defect's sites and shapes, with the learned potential PET-MAD, 2 runs (243 to 630 atoms): 121 to 202 s each on 16 vCPUs (AMD EPYC).", "PBEsol relaxation of the defect in the dipole's cell, with a search for lower electronic states, in our DFT code, 5 runs (630 atoms): 37 to 40 s each on one H100.", "PBEsol single point of the host alone in the dipole's cell, on a finer mesh, in our DFT code (630 atoms): 22 s on one H100.", "PBEsol single point of the defect in the dipole's cell, on a finer mesh, in our DFT code, 2 runs (630 atoms): 26 s each on one H100.", "r²SCAN single point of the defect in the dipole's cell, with a search for lower electronic states, in our DFT code (630 atoms): 46 s on one H100.", "r²SCAN single point of the host alone in the dipole's cell, with a search for lower electronic states, in our DFT code (630 atoms): 591 s on 32 vCPUs (AMD EPYC).", "RPBE single point of the defect in the dipole's cell, with a search for lower electronic states, in our DFT code (630 atoms): 31 s on one H100.", "RPBE single point of the host alone in the dipole's cell, with a search for lower electronic states, in our DFT code (630 atoms): 409 s on 32 vCPUs (AMD EPYC).", "PBEsol relaxation of the host alone in the perfect supercell, with a search for lower electronic states, in our DFT code (243 atoms): 136 s on 8 vCPUs (AMD EPYC).", "PBEsol relaxation of the defect in the perfect supercell, with a search for lower electronic states, in our DFT code (243 atoms): 12 s on one H100.", "PBEsol single point of the host alone in the perfect supercell, on a finer mesh, in our DFT code (243 atoms): 67 s on 32 vCPUs (AMD EPYC).", "PBEsol single point of the defect in the perfect supercell, on a finer mesh, in our DFT code (243 atoms): 12 s on one H100.", "r²SCAN single point of the defect in the perfect supercell, with a search for lower electronic states, in our DFT code (243 atoms): 13 s on one H100.", "r²SCAN single point of the host alone in the perfect supercell, with a search for lower electronic states, in our DFT code (243 atoms): 176 s on 8 vCPUs (AMD EPYC).", "RPBE single point of the defect in the perfect supercell, with a search for lower electronic states, in our DFT code (243 atoms): 10 s on one H100.", "RPBE single point of the host alone in the perfect supercell, with a search for lower electronic states, in our DFT code (243 atoms): 156 s on 8 vCPUs (AMD EPYC)."]}